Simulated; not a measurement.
{"formula": "Gd6BCl12", "space_group": "R-3", "property": "orbital make-up of the electronic states", "method": {"name": "r²SCAN+rVV10, with Löwdin's projections of the states", "program": "our DFT code", "known_error": "In our tests on 61 crystals, our DFT code and VASP agreed within 0.05 eV on a centre and 1 point on a share nine times in ten, but another choice of orbitals often changes a share by 10 to 60% of itself, and typically moves a centre by 0.1 eV, or by 0.3 for an early metal's d and 0.7 for a metal's p."}, "notes": ["Our DFT code projects the states on free atoms' orbitals, made orthogonal by Löwdin's method, and our own script averages over energy, so counts and shares are approximate.", "A shell's centre is the mean energy of the middle 80% of its filled states, over all its element's atoms, and its marks are the means around their 10% and 90% points. Its count includes its share of the bonds, so a formally empty shell has one too.", "r²SCAN puts Gd's filled 4f states about 3 eV too high, and its empty ones too low.", "Energies are from the valence-band top, and states are counted down to −12 eV, or −17 for Gd 5d, B 2p and Cl 3p. A shell may have gaps between its marks, so its centre is a mean and needn't be a level. Weight in a distant band can pull a mark far out, and the centre too.", "The shares of the highest filled and the lowest empty state are means over any states that are degenerate with them. Those within 0.3 eV can differ, since a flatter band nearby can outweigh that state.", "The rest of the states lies in shells that aren't named, such as most elements' outer s, or in no orbital, as between the atoms. Most metals' empty p shells aren't projected on, so their neighbours' counts and shares take in part of that weight.", "The d shell of Gd is wide enough to take in part of the neighbours' states, so its weight in the filled states can be too high.", "These states are calculated without spin–orbit coupling, which would split Gd 4f.", "The remaining notes are on the crystal's structure and ground state.", "r²SCAN+rVV10 can choose the wrong magnetic order, or give one to a crystal that really has none."], "caution": "The crystal's structure or ground state is in some doubt; see the notes after the results.", "structure": {"cell": {"a": 14.123, "c": 8.905}, "sites": [["Gd", "18f", 0.0421, 0.1646, 0.8219], ["B", "3a", 0, 0, 0], ["Cl", "18f", 0.0313, 0.5865, 0.6643], ["Cl", "18f", 0.048, 0.1859, 0.3408]], "relaxed_in": "r²SCAN+rVV10", "starting_structure": "a guess, made by putting other elements into another crystal's structure, and relaxing or resizing it with learned potentials"}, "values": {"filled_shells": {"Gd 5d": {"electrons_per_atom": 1.6, "centre_eV": -4.3, "lower_mark_eV": -7.6, "upper_mark_eV": -0.8}, "Gd 4f": {"electrons_per_atom": 7.1, "centre_eV": -6.14, "lower_mark_eV": -6.3, "upper_mark_eV": -5.8}, "B 2p": {"electrons_per_atom": 2.7, "centre_eV": -1.42, "lower_mark_eV": -2.1, "upper_mark_eV": -1.2}, "Cl 3p": {"electrons_per_atom": 5.4, "centre_eV": -5.22, "lower_mark_eV": -6.4, "upper_mark_eV": -4.2}}, "shares_within_0.3_eV_of_the_valence_band_top_percent": {"Gd 5d": 88, "Cl 3p": 9, "the rest": 3}, "shares_within_0.3_eV_of_the_conduction_band_bottom_percent": {"Gd 5d": 88, "Cl 3p": 8, "the rest": 3}, "shares_of_the_highest_filled_state_percent": {"Gd 5d": 87, "Cl 3p": 10, "the rest": 3}, "shares_of_the_lowest_empty_state_percent": {"Gd 5d": 89, "Cl 3p": 7, "B 2p": 1, "the rest": 3}, "other_spins_edge_below_the_valence_band_top_eV": 1.14, "other_spins_edge_above_the_conduction_band_bottom_eV": 0.38, "top_and_bottom_have_opposite_spins": false}, "ground_state": {"method": "r²SCAN+rVV10", "program": "our DFT code", "energy_above_hull_meV_per_atom": 21, "magnetic_order": "ferromagnetic", "kind_of_order_is_decided_in_this_method": false}, "notes_on_the_results": {"notes": ["The remaining notes are on the crystal's structure and ground state.", "The magnetic order is undecided, since the lowest states are too close to rank with confidence.", "The gap depends on the order: in r²SCAN+rVV10 and on the same k-points, another state, with opposed spins and no net moment, has a gap that is 0.09 eV wider.", "In r²SCAN+rVV10, a gap as narrow as this crystal's is often half the real one, or less."]}, "run_times": {"this_property": ["Our DFT code, r²SCAN+rVV10 single point with density of states (19 atoms, 4×4×4 k-mesh, 8×8×8 k-mesh for the density of states, spin-polarised): 79 s on 16 vCPUs (AMD EPYC)."]}}